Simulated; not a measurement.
{"formula": "Mn5Ge3B", "space_group": "P6_3/mcm", "property": "orbital make-up of the electronic states", "method": {"name": "r²SCAN, with Löwdin's projections of the states", "program": "our DFT code", "known_error": "In our tests on 61 crystals, our DFT code and VASP agreed within 0.05 eV on a centre and 1 point on a share nine times in ten, but another choice of orbitals often changes a share by 10 to 60% of itself, and typically moves a centre by 0.1 eV, or by 0.3 for an early metal's d and 0.7 for a metal's p."}, "notes": ["Our DFT code projects the states on free atoms' orbitals, made orthogonal by Löwdin's method, and our own script averages over energy, so counts and shares are approximate.", "A shell's centre is the mean energy of the middle 80% of its filled states, over all its element's atoms, and its marks are the means around their 10% and 90% points. Its count includes its share of the bonds, so a formally empty shell has one too.", "Energies are from the Fermi level, and states are counted down to −12 eV, or −17 for Ge 4s, Ge 4p and B 2p. A shell may have gaps between its marks, so its centre is a mean and needn't be a level. Weight in a distant band can pull a mark far out, and the centre too.", "Densities of states are of both spins, and are converged to about 5%, except beside narrow peaks and in dips. Those at the Fermi level are averaged over about 0.1 eV, so beside a steep edge they take in its tail.", "The rest of the states lies in shells that aren't named, such as most elements' outer s, or in no orbital, as between the atoms. Most metals' empty p shells aren't projected on, so their neighbours' counts and shares take in part of that weight.", "The remaining notes are on the crystal's structure and ground state.", "r²SCAN can give a metal moments that are too large, or that the real one lacks, and can choose the wrong order."], "structure": {"cell": {"a": 7.203, "c": 4.967}, "sites": [["Mn", "4d", "1/3", "2/3", 0], ["Mn", "6g", 0.2382, 0, 0.25], ["Ge", "6g", 0.5979, 0, 0.25], ["B", "2b", 0, 0, 0]], "relaxed_in": "r²SCAN", "starting_structure": "a guess, made by putting other elements into another crystal's structure, and relaxing or resizing it with learned potentials"}, "values": {"filled_shells": {"Mn 3d": {"electrons_per_atom": 5.9, "centre_eV": -2.59, "lower_mark_eV": -5.0, "upper_mark_eV": -0.8}, "Ge 4s": {"electrons_per_atom": 1.4, "centre_eV": -9.82, "lower_mark_eV": -11.9, "upper_mark_eV": -5.4}, "Ge 4p": {"electrons_per_atom": 3.1, "centre_eV": -4.28, "lower_mark_eV": -7.8, "upper_mark_eV": -1.6}, "B 2p": {"electrons_per_atom": 2.6, "centre_eV": -4.27, "lower_mark_eV": -8.2, "upper_mark_eV": -1.5}}, "states_at_the_fermi_level_per_eV_per_atom": 0.34, "mean_states_per_eV_per_atom_in_ranges_from_the_fermi_level": {"−1.5 to 0 eV": 0.62, "−0.3 to 0 eV": 0.35, "0 to 0.3 eV": 0.36, "0 to 1.5 eV": 0.58}, "shares_at_the_fermi_level_percent": {"Mn 3d": 75, "Ge 4p": 11, "B 2p": 6, "Ge 4s": 2, "the rest": 7}, "states_at_the_fermi_level_per_eV_per_atom_of_its_element": {"Mn 3d": 0.46, "Ge 4s": 0.017, "Ge 4p": 0.11, "B 2p": 0.18}}, "ground_state": {"method": "r²SCAN", "program": "our DFT code", "energy_above_hull_meV_per_atom": 60, "magnetic_order": "ferromagnetic"}, "notes_on_the_results": {"notes": ["Within 1.5 eV of the Fermi level the density of states, per eV and atom and averaged over about 0.1 eV, is highest (1.16) at −1.40 eV. Within 1.5 eV of the Fermi level it is lowest (0.32) at +0.35 eV."]}, "run_times": {"this_property": ["Our DFT code, r²SCAN single point with density of states (18 atoms, 252 k-points, 1,573-point k-mesh for the density of states, spin-polarised): 57 s on 16 vCPUs (AMD EPYC)."]}}